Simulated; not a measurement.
{"series": "Adsorption of CH4 on fluorinated crystalline oxides, beyond DFT", "what_changes": "the oxide", "about": "These values are gathered from the members' own records, and the series may have further members that aren't given here. A pair of members is compared in the methods that have both. The methods disagree on it if two put it in opposite orders, each by more than any stated margin, and it's otherwise too close to tell if one is within that margin. Signs are counted likewise. A percentage is null where the mean size is within the margin. Agreement between methods doesn't show that they're right.", "quantities": [{"quantity": "adsorption energy, in eV", "methods_and_checks": ["Plane-wave PAW DFT, with one adsorbate in a periodic slab's cell. A learned potential proposed the poses, r²SCAN+rVV10 relaxed the best, and the other functionals took its lowest structure, which they relaxed again on metals and left as it was elsewhere, so another form may be lower in them. Each value is for the lowest structure found in which the adsorbate stays whole, counted from the clean slab and the free adsorbate, and is negative for binding. A member that reacted in every start, or in effect in its lowest structure, is missing. Reactions weren't searched for and no barrier was calculated, so a member with no remark on a lower product may be only metastable too. Members can also differ in their cell, as each one's coverage shows, and unlike surfaces in their slab's thickness and in how fully they're ended. The methods beyond DFT are single points on r²SCAN+rVV10's structures. The RPA takes the whole slab and PBEsol's orbitals, and rSE adds renormalised single excitations. A CCSD(T)-corrected value is RPA+rSE's on the slab, or failing that r²SCAN+rVV10's, plus CCSD(T)'s difference from it on a capped cluster."], "members": [{"member": "fluorinated α-Al₂O₃(0001), with 15.3 bridging F per nm²", "note": "0.7 per nm²; no bond to the surface; in r²SCAN+rVV10 its class is unchecked against measurements; in RPA+rSE its class is unchecked against measurements", "RPA+rSE": -0.09, "RPA": -0.07, "r²SCAN+rVV10": -0.11, "rev-vdW-DF2": -0.1, "RPBE-D3": -0.13, "HSE06-D3": -0.14, "ωB97M-V": -0.12}, {"member": "fluorinated monoclinic HfO₂(-111), with 18.3 F per nm²", "note": "0.8 per nm²; no bond to the surface; counted from a metastable form of the clean slab; in r²SCAN+rVV10 its class is unchecked against measurements; in RPA+rSE its class is unchecked against measurements", "RPA+rSE": -0.17, "RPA": -0.12, "r²SCAN+rVV10": -0.19, "rev-vdW-DF2": -0.13, "RPBE-D3": -0.17, "HSE06-D3": -0.2, "ωB97M-V": -0.2}], "agreement": {"margin": 0.05, "all methods": {"on_each_member's_sign": {"agree": 2, "disagree": 0}, "on_each_pair's_order": {"agree": 0, "disagree": 0, "too_close_to_tell": 1}}, "RPA against RPA+rSE": {"on_each_member's_sign": {"agree": 2, "disagree": 0}, "on_each_pair's_order": {"agree": 0, "disagree": 0, "too_close_to_tell": 1}, "mean_difference": 0.035, "mean_absolute_difference_as_percent_of_the_mean_size": 26.9, "mean_absolute_difference_in_changes_between_members_as_percent_of_their_mean_size": 37.5}, "r²SCAN+rVV10 against RPA+rSE": {"on_each_member's_sign": {"agree": 2, "disagree": 0}, "on_each_pair's_order": {"agree": 1, "disagree": 0}, "mean_difference": -0.02, "mean_absolute_difference_as_percent_of_the_mean_size": 15.4, "mean_absolute_difference_in_changes_between_members_as_percent_of_their_mean_size": 0.0}, "rev-vdW-DF2 against RPA+rSE": {"on_each_member's_sign": {"agree": 2, "disagree": 0}, "on_each_pair's_order": {"agree": 0, "disagree": 0, "too_close_to_tell": 1}, "mean_difference": 0.015, "mean_absolute_difference_as_percent_of_the_mean_size": 19.2, "mean_absolute_difference_in_changes_between_members_as_percent_of_their_mean_size": 62.5}, "RPBE-D3 against RPA+rSE": {"on_each_member's_sign": {"agree": 2, "disagree": 0}, "on_each_pair's_order": {"agree": 0, "disagree": 0, "too_close_to_tell": 1}, "mean_difference": -0.02, "mean_absolute_difference_as_percent_of_the_mean_size": 15.4, "mean_absolute_difference_in_changes_between_members_as_percent_of_their_mean_size": 50.0}, "HSE06-D3 against RPA+rSE": {"on_each_member's_sign": {"agree": 2, "disagree": 0}, "on_each_pair's_order": {"agree": 1, "disagree": 0}, "mean_difference": -0.04, "mean_absolute_difference_as_percent_of_the_mean_size": 30.8, "mean_absolute_difference_in_changes_between_members_as_percent_of_their_mean_size": 25.0}, "ωB97M-V against RPA+rSE": {"on_each_member's_sign": {"agree": 2, "disagree": 0}, "on_each_pair's_order": {"agree": 1, "disagree": 0}, "mean_difference": -0.03, "mean_absolute_difference_as_percent_of_the_mean_size": 23.1, "mean_absolute_difference_in_changes_between_members_as_percent_of_their_mean_size": 0.0}}}]}